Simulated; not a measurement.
{"material": "Fm-3m LaS(100) on F-43m CdS(100)", "family": "metals on semiconductors and insulators", "design": {"substrate": "CdS F-43m", "film": "LaS", "fit": 1}, "method": "One abrupt interface between two stoichiometric slabs in vacuum, at 0 K, with the film strained to the substrate. Indices are on the axes of each space group's standard setting. Each crystal was relaxed beforehand in r²SCAN+rVV10 in VASP. The learned potential PET-MAD ranked its faces and endings, and with D3 chose the arrangement, and but for magnetic metals and some other magnets set the film's thinning and inner displacements and each slab's far face, which DFT holds as they are. r²SCAN+rVV10 in our DFT code (PAW, 480 eV, dipole correction) relaxed up to 6 Å on each side of the interface, and the same atoms of each slab alone, for up to three pairs of endings. The values are those of the pair with the highest work of separation less the cost of its two cuts, which is the potential's less what the bare slabs gain in DFT. Band edges are those of the unstrained bulk crystals in HSE06, plus any spin–orbit shift from r²SCAN in VASP, lined up by the atoms' potentials in each slab's middle, and followed to the interface along any field there.", "check_against_measurements": {"summary": "The barriers were compared with published measurements on 249 pairs, whatever face was measured and with a pair's two barriers related by its measured gap, and were 0.45 eV off for electrons and 0.53 for holes (root mean square), with the largest misses on wide gaps. Their differences between two substrates under one metal beat predicting none, though for electrons only narrowly without the gaps of over 5 eV, but those between two metals on one substrate didn't: they were 0.44 eV off against 0.38, though 70% of those measured at 0.2 eV or more had the right sign. The works were compared with those of 62 pairs, mostly from liquid drops on ceramics or glass and then raised by 28% (the median by which the solid metals' calculated surface energies exceed their liquids' measured surface tensions), and were 0.76 J/m² too high on average, most of all on nitrides, SiC and diamond, and their differences were worse than predicting none (1.04 against 0.54 J/m²). The dipole is unchecked. Where two metals' barriers were calculated to differ by 0.65 eV or more, the measured difference was typically a third of that, so a ranking of metals is the calculation's, and may not hold in real contacts. The 25 electron barriers that were calculated at 0.6 eV or less, with 1.5 eV or more for holes, were 0.5 eV too low on average. About a fifth of the library was added after this comparison: most of its magnets, ordered alloys and semimetals, every crystal of over 24 atoms, and those with Pr, Nd or a noble gas. Eleven electron barriers with those metals, seven of them Cr's, were then 0.77 eV off, or 0.43 without Cr on BN, which was 2.2 eV too low. Three more were stopped unfinished.", "properties": {"electron barrier": {"bar": "missed, with an error in a change of substrate of 0.63 eV, against a bar of 0.40 and 1.31 for predicting no change", "least_change_taken_as_resolved": "0.65 eV"}, "hole barrier": {"bar": "missed, with an error in a change of substrate of 0.80 eV, against a bar of 0.40 and 1.71 for predicting no change", "least_change_taken_as_resolved": "0.8 eV"}}, "failed": {"a barrier's change between two metals on one substrate": "an error of 0.44 eV, against a bar of 0.40 and 0.38 for predicting no change", "work of separation": "an error in a change of 1.04 J/m², against a bar of 0.45 and 0.54 for predicting no change"}}, "warnings": ["CdS's bare levels, and so the dipole, are those of its partly filled plane, and may be far from a real surface's.", "Nothing tests whether the two crystals would react, or whether this interface could be grown. Other faces, endings or oxygen contents can give very different values."], "caution": "Some of these results are doubtful; see the notes after them.", "substrate": {"formula": "CdS", "space_group": "F-43m", "lattice_lengths_A": [5.862, 5.862, 5.862], "face": "(100)", "cells_in_the_ending": 2, "outer_planes_before_relaxing": "S, Cd₂ at 1.5 Å, S₂ at 2.9 Å", "hse06_gap_eV": 2.11, "r2scan_rvv10_gap_without_spin_orbit_coupling_eV": 1.5, "spin_orbit_coupling_included": true, "bare_ionisation_energy_eV": 7.81, "bare_electron_affinity_eV": 5.7}, "film": {"formula": "LaS", "space_group": "Fm-3m", "lattice_lengths_A": [5.866, 5.866, 5.866], "face": "(100)", "cells_in_the_ending": 1, "outer_planes_before_relaxing": "LaS, LaS at 2.9 Å", "note": "The lattice lengths are the unstrained crystal's, and the bare levels the strained film's.", "bare_work_function_eV": 1.96}, "fit": "2 cells of LaS(100) on 2 of CdS(100), with [010] along [001], in 34.4 Å² and 48 atoms; the film is strained by −0.1% and −0.1% in the plane and +0.2% along its normal", "values": {"electron_barrier_eV": 0.77, "hole_barrier_eV": 1.34, "work_of_separation_J_per_m2": 1.51, "shortest_distance_across_A": 2.77, "interface_dipole_eV": -4.51}, "standard_errors": {"work_of_separation_J_per_m2": 0.23, "electron_barrier_eV": 0.52, "hole_barrier_eV": 0.52, "interface_dipole_eV": 1.32, "shortest_distance_across_A": 0.13}, "definitions": {"electron_barrier_eV": "The substrate's conduction edge less the Fermi level.", "hole_barrier_eV": "The Fermi level less the substrate's valence edge.", "work_of_separation_J_per_m2": "The energy to part the interface into two relaxed slabs, with the film still strained.", "shortest_distance_across_A": "The shortest distance between an atom of the substrate and one of the film.", "interface_dipole_eV": "How far joining raises the film's levels against the substrate's, from where a common vacuum level puts them.", "standard_errors": "Rough allowances for tied endings, a field in a slab, charge in r²SCAN's bands or a semimetal's gap on the k-mesh. They aren't statistical, and leave out the method's own error."}, "search": ["the learned potential PET-MAD, with D3's dispersion, relaxed 32 placings of 2 pairs of endings, and has a work of separation of 1.37 J/m² for this one", "CdS(100) is made neutral by a partly filled outer plane, and ends, before relaxing and in 2 cells of its face, in S, Cd₂ at 1.5 Å, S₂ at 2.9 Å", "LaS ends, before relaxing and in one cell of its face, in LaS, LaS at 2.9 Å"], "other_endings": ["in the same DFT with CdS ending in Cd, S₂ at 1.5 Å, Cd₂ at 2.9 Å, which ranks 0.16 J/m² behind: electron barrier −0.27 eV, hole barrier 2.38 eV, dipole −1.87 eV and work of separation 1.04 J/m² (its joined cell's furthest atom, of Cd, moved 0.89 Å; less sure, for charge in r²SCAN's own bands, a negative barrier and a rearranged bare slab)", "another pair of endings ties with the first, in this ranking or in the potential's alone, so its values could have come first"], "bonding": "shortest distance across 2.77 Å (La–S, the film's atom first); contacts within 1.17 times their covalent radii and 0.7 Å of both atoms' shortest: La–S 5.8 per nm² at 2.77 Å", "structure": {"cell_A": [[4.145, 4.145, 0.0], [-4.145, 4.145, 0.0], [0.0, 0.0, 48.0]], "symbols": "S Cd Cd S S Cd Cd S S Cd Cd S S Cd Cd S S Cd Cd S S Cd Cd S S Cd Cd S S Cd Cd S La S La S La S La S La S La S La S La S", "substrate_atoms": 32, "positions_from_the_learned_potential_A": [[1.97, 4.14, 6.87], [2.1, 2.54, 8.63], [2.1, 5.75, 8.62], [0.01, 2.07, 10.03], [0.02, 6.22, 10.03], [-4.13, 4.14, 11.51], [-0.02, 4.15, 11.5], [2.07, 4.15, 12.96], [-2.07, 4.15, 12.96], [-2.07, 6.22, 14.43], [-2.07, 2.07, 14.43], [-0.0, 2.07, 15.89], [-0.0, 6.22, 15.89], [-4.15, 4.15, 17.36], [0.0, 4.15, 17.36], [2.07, 4.15, 18.82], [-2.07, 4.15, 18.82], [2.07, 2.07, 20.29], [-2.07, 2.07, 20.29], [-0.0, 2.07, 21.75], [-0.0, 6.22, 21.75], [-4.15, 4.15, 23.22], [0.0, 4.15, 23.22], [2.07, 4.15, 24.68], [-2.07, 4.15, 24.68], [-2.07, 6.17, 26.15], [-2.07, 2.11, 26.15], [0.0, 2.07, 27.6], [0.0, 6.23, 27.61], [3.5, 4.15, 29.0], [0.6, 4.15, 29.0], [-2.07, 4.16, 29.87], [0.02, 0.02, 40.88], [-2.05, 2.09, 41.13], [-2.05, 2.09, 38.08], [0.02, 0.02, 38.07], [0.01, 0.02, 35.19], [-2.05, 2.11, 35.02], [-2.05, 2.15, 31.76], [4.06, 4.16, 32.37], [0.02, 4.17, 40.88], [2.09, 2.09, 41.13], [-2.05, 6.24, 38.08], [0.02, 4.17, 38.07], [0.03, 4.17, 35.19], [-2.05, 6.22, 35.02], [-2.05, 6.18, 31.75], [0.12, 4.16, 32.37]], "relaxed_positions_A": [[1.97, 4.14, 6.87], [2.1, 2.54, 8.63], [2.1, 5.75, 8.62], [0.01, 2.07, 10.03], [0.02, 6.22, 10.03], [-4.13, 4.14, 11.51], [-0.02, 4.15, 11.5], [2.07, 4.15, 12.96], [-2.07, 4.15, 12.96], [-2.07, 6.22, 14.43], [-2.07, 2.07, 14.43], [0.0, 2.07, 15.89], [0.0, 6.22, 15.89], [-4.15, 4.15, 17.36], [0.0, 4.15, 17.36], [2.07, 4.15, 18.82], [-2.07, 4.15, 18.82], [2.07, 2.07, 20.29], [-2.07, 2.07, 20.29], [0.0, 2.07, 21.75], [0.0, 6.22, 21.75], [-4.15, 4.15, 23.22], [0.0, 4.15, 23.22], [2.07, 4.15, 24.68], [-2.07, 4.15, 24.68], [-2.07, 6.18, 26.15], [-2.07, 2.11, 26.15], [0.0, 2.07, 27.6], [0.0, 6.23, 27.6], [3.52, 4.15, 29.0], [0.6, 4.15, 28.99], [-2.07, 4.15, 29.88], [0.01, 0.02, 40.88], [-2.06, 2.09, 41.13], [-2.06, 2.09, 38.09], [0.01, 0.01, 38.08], [0.0, 0.01, 35.22], [-2.06, 2.1, 35.01], [-2.06, 2.15, 31.8], [4.06, 4.16, 32.39], [0.01, 4.16, 40.88], [2.09, 2.09, 41.13], [-2.06, 6.23, 38.09], [0.01, 4.16, 38.08], [0.03, 4.16, 35.22], [-2.06, 6.22, 35.01], [-2.06, 6.16, 31.79], [0.11, 4.16, 32.39]], "largest_force_eV_per_A": 0.053}, "notes_on_the_results": {"known_limit": "Against measurements of liquid metals on crystals with a gap, this method's works of separation did worse than predicting no change. They are those of ideal, clean faces, and can be many times the measured ones, above all on diamond, SiC and nitrides. Our DFT code often warns that a k-mesh, which is shifted off Γ, lacks the crystal's symmetry. For 107 bulk crystals with that warning, the HSE06 gaps were within 0.1 eV of VASP's. Its effect on the slabs is untested. "}, "run_times": ["structure search with the learned potential PET-MAD and D3 (48 atoms): 103 s on 16 vCPUs (AMD EPYC).", "r²SCAN+rVV10 potentials and edges of a bulk crystal in our DFT code (2 atoms): 13 s on 16 vCPUs (Intel Xeon).", "HSE06 band edges of a bulk crystal in our DFT code (2 atoms): 7 s on 16 vCPUs (Intel Xeon).", "r²SCAN+rVV10 relaxation of a slab in our DFT code, 5 runs (16 to 48 atoms): 29 to 219 s each on 16 vCPUs (AMD EPYC, Intel Xeon).", "r²SCAN+rVV10 single point of a slab in our DFT code, 5 runs (16 to 48 atoms): 13 to 145 s each on 16 vCPUs (AMD EPYC, Intel Xeon)."]}